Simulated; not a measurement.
{"series": "Diffusion of C along the Σ17 (410)[001] symmetric tilt boundary of metals", "what_changes": "the host", "about": "These values are gathered from the members' own records, and the series may have further members that aren't given here. A pair of members is compared in the methods that have both. The methods disagree on it if two put it in opposite orders, each by more than any stated margin, and it's otherwise too close to tell if one is within that margin. Signs are counted likewise. A percentage is null where the mean size is within the margin. Agreement between methods doesn't show that they're right.", "quantities": [{"quantity": "activation energy in the easiest direction, in eV", "methods_and_checks": ["r²SCAN forms and saddles in the DFT code, from a learned potential's search, with the other methods as single points on those structures, scaled to their own lattices. They're at 0 K, with one defect in a small periodic cell. Each activation energy counts from the lowest state in its own cell, so a boundary that binds the mover can have a higher one than the crystal and still carry more. H, B, C, N and O were made to travel only as interstitials. This sort missed its lab check, of activation energies in metals. Differences between guests in one metal were off by 0.41 eV, or 148% of their measured size. Differences between metals' self-diffusion were off by 0.50 eV, or 54% of their measured size. Most guests' measurements are of the triple product, which includes segregation, and were compared with the route's top over the guest in the perfect crystal. The median of three of our higher-energy boundaries stood for a polycrystal. Each was taken in its easiest direction, though a real polycrystal needs the harder ones too."], "members": [{"member": "Cu (fcc)", "r²SCAN": 0.7, "PBEsol": 0.71, "RPBE": 0.63}, {"member": "Ag (fcc)", "r²SCAN": 0.35, "PBEsol": 0.37, "RPBE": 0.31}], "agreement": {"margin": 0.05, "all methods": {"on_each_member's_sign": {"agree": 2, "disagree": 0}, "on_each_pair's_order": {"agree": 1, "disagree": 0}}, "PBEsol against r²SCAN": {"on_each_member's_sign": {"agree": 2, "disagree": 0}, "on_each_pair's_order": {"agree": 1, "disagree": 0}, "mean_difference": 0.015, "mean_absolute_difference_as_percent_of_the_mean_size": 2.9, "mean_absolute_difference_in_changes_between_members_as_percent_of_their_mean_size": 2.9}, "RPBE against r²SCAN": {"on_each_member's_sign": {"agree": 2, "disagree": 0}, "on_each_pair's_order": {"agree": 1, "disagree": 0}, "mean_difference": -0.055, "mean_absolute_difference_as_percent_of_the_mean_size": 10.5, "mean_absolute_difference_in_changes_between_members_as_percent_of_their_mean_size": 8.6}}}, {"quantity": "segregation energy of the lowest state, in eV (negative where it's bound)", "methods_and_checks": ["r²SCAN forms and saddles in the DFT code, from a learned potential's search, with the other methods as single points on those structures, scaled to their own lattices. They're at 0 K, with one defect in a small periodic cell. Each activation energy counts from the lowest state in its own cell, so a boundary that binds the mover can have a higher one than the crystal and still carry more. H, B, C, N and O were made to travel only as interstitials. This sort missed its lab check, of activation energies in metals. Differences between guests in one metal were off by 0.41 eV, or 148% of their measured size. Differences between metals' self-diffusion were off by 0.50 eV, or 54% of their measured size. Most guests' measurements are of the triple product, which includes segregation, and were compared with the route's top over the guest in the perfect crystal. The median of three of our higher-energy boundaries stood for a polycrystal. Each was taken in its easiest direction, though a real polycrystal needs the harder ones too."], "members": [{"member": "Cu (fcc)", "r²SCAN": -1.0, "PBEsol": -0.97, "RPBE": -0.75}, {"member": "Ag (fcc)", "r²SCAN": -0.63, "PBEsol": -0.69, "RPBE": -0.47}], "agreement": {"margin": 0.05, "all methods": {"on_each_member's_sign": {"agree": 2, "disagree": 0}, "on_each_pair's_order": {"agree": 1, "disagree": 0}}, "PBEsol against r²SCAN": {"on_each_member's_sign": {"agree": 2, "disagree": 0}, "on_each_pair's_order": {"agree": 1, "disagree": 0}, "mean_difference": -0.015, "mean_absolute_difference_as_percent_of_the_mean_size": 5.5, "mean_absolute_difference_in_changes_between_members_as_percent_of_their_mean_size": 24.3}, "RPBE against r²SCAN": {"on_each_member's_sign": {"agree": 2, "disagree": 0}, "on_each_pair's_order": {"agree": 1, "disagree": 0}, "mean_difference": 0.205, "mean_absolute_difference_as_percent_of_the_mean_size": 25.2, "mean_absolute_difference_in_changes_between_members_as_percent_of_their_mean_size": 24.3}}}, {"quantity": "activation energy in the easiest direction less the perfect crystal's, in eV", "methods_and_checks": ["r²SCAN forms and saddles in the DFT code, from a learned potential's search, with the other methods as single points on those structures, scaled to their own lattices. They're at 0 K, with one defect in a small periodic cell. Each activation energy counts from the lowest state in its own cell, so a boundary that binds the mover can have a higher one than the crystal and still carry more. H, B, C, N and O were made to travel only as interstitials. This sort missed its lab check, of activation energies in metals. Differences between guests in one metal were off by 0.41 eV, or 148% of their measured size. Differences between metals' self-diffusion were off by 0.50 eV, or 54% of their measured size. Most guests' measurements are of the triple product, which includes segregation, and were compared with the route's top over the guest in the perfect crystal. The median of three of our higher-energy boundaries stood for a polycrystal. Each was taken in its easiest direction, though a real polycrystal needs the harder ones too."], "members": [{"member": "Cu (fcc)", "r²SCAN": -0.46, "PBEsol": -0.48, "RPBE": -0.43}, {"member": "Ag (fcc)", "r²SCAN": -0.5, "PBEsol": -0.57, "RPBE": -0.4}], "agreement": {"margin": 0.05, "all methods": {"on_each_member's_sign": {"agree": 2, "disagree": 0}, "on_each_pair's_order": {"agree": 0, "disagree": 0, "too_close_to_tell": 1}}, "PBEsol against r²SCAN": {"on_each_member's_sign": {"agree": 2, "disagree": 0}, "on_each_pair's_order": {"agree": 0, "disagree": 0, "too_close_to_tell": 1}, "mean_difference": -0.045, "mean_absolute_difference_as_percent_of_the_mean_size": 9.4, "mean_absolute_difference_in_changes_between_members_as_percent_of_their_mean_size": null}, "RPBE against r²SCAN": {"on_each_member's_sign": {"agree": 2, "disagree": 0}, "on_each_pair's_order": {"agree": 0, "disagree": 0, "too_close_to_tell": 1}, "mean_difference": 0.065, "mean_absolute_difference_as_percent_of_the_mean_size": 13.5, "mean_absolute_difference_in_changes_between_members_as_percent_of_their_mean_size": null}}}, {"quantity": "activation energy of that mover's dilute flux in the easiest direction less the perfect crystal's, in eV (with the segregation energy counted)", "methods_and_checks": ["r²SCAN forms and saddles in the DFT code, from a learned potential's search, with the other methods as single points on those structures, scaled to their own lattices. They're at 0 K, with one defect in a small periodic cell. Each activation energy counts from the lowest state in its own cell, so a boundary that binds the mover can have a higher one than the crystal and still carry more. H, B, C, N and O were made to travel only as interstitials. This sort missed its lab check, of activation energies in metals. Differences between guests in one metal were off by 0.41 eV, or 148% of their measured size. Differences between metals' self-diffusion were off by 0.50 eV, or 54% of their measured size. Most guests' measurements are of the triple product, which includes segregation, and were compared with the route's top over the guest in the perfect crystal. The median of three of our higher-energy boundaries stood for a polycrystal. Each was taken in its easiest direction, though a real polycrystal needs the harder ones too."], "members": [{"member": "Cu (fcc)", "r²SCAN": -1.46, "PBEsol": -1.46, "RPBE": -1.18}, {"member": "Ag (fcc)", "r²SCAN": -1.13, "PBEsol": -1.26, "RPBE": -0.86}], "agreement": {"margin": 0.05, "all methods": {"on_each_member's_sign": {"agree": 2, "disagree": 0}, "on_each_pair's_order": {"agree": 1, "disagree": 0}}, "PBEsol against r²SCAN": {"on_each_member's_sign": {"agree": 2, "disagree": 0}, "on_each_pair's_order": {"agree": 1, "disagree": 0}, "mean_difference": -0.065, "mean_absolute_difference_as_percent_of_the_mean_size": 5.0, "mean_absolute_difference_in_changes_between_members_as_percent_of_their_mean_size": 39.4}, "RPBE against r²SCAN": {"on_each_member's_sign": {"agree": 2, "disagree": 0}, "on_each_pair's_order": {"agree": 1, "disagree": 0}, "mean_difference": 0.275, "mean_absolute_difference_as_percent_of_the_mean_size": 21.2, "mean_absolute_difference_in_changes_between_members_as_percent_of_their_mean_size": 3.0}}}]}